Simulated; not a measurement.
{"property": "cleavage with guests", "host": "Ru", "host_structure": "hcp", "plane": "(0 0 0 1)", "guest": "Al on Ru sites", "coverage": "5.26 per nm², which is 1 in 3 of the plane's own cells", "series": ["The cleavage of hcp Ru on (0 0 0 1), with guests on Ru sites, 1 in 3 cells", "The cleavage of hcp Ru on (0 0 0 1), with Al on Ru sites"], "definition": "The guests lie in an ordered sheet at the cut. The work of separation is the energy to part the crystal at a cut, per unit area, and so is the sum of the two new faces' energies. The rigid one moves the two sides apart with no atom relaxed, and the traction is its slope with the opening. The relaxed work's change for each guest is the guest's energy on the new face less that in the crystal, which is the segregation energy in Rice and Wang's theory of embrittlement. A negative one weakens the crystal. The number of guests is fixed, as in a fast fracture, and every cell is neutral. The relaxed work takes them from their lowest form in the crystal to their lowest on a face, and the rigid one parts the crystal as it has relaxed around them. The rigid values are those of one cut. The cut one layer further along, or one that leaves the guests on the other half, can be weaker. Other defects of the same atoms in the crystal, such as an interstitial guest beside a vacancy, weren't searched, and may be lower. The z axis is the plane's normal, so a slab's upper face is (0 0 0 1).", "method": "r²SCAN in VASP 6.6.1 (a patched build), on 24 sites that are 17.0 Å thick, in a cell of 4.68 × 4.68 Å at 60°, with about 12.5 Å of vacuum once they're apart. The learned potential PET-MAD ranked the plane's cuts, of which r²SCAN's lowest was taken, and searched the clean faces for a reconstruction in this cell. It then relaxed the guest from the faces' outermost Ru sites, and from each sort of Ru site in the crystal, in 22 relaxations. r²SCAN relaxed the lowest forms, and every value and structure here is DFT's. In the crystal the plane's lattice and the cell's lean were held, and its height relaxed on the coarser mesh, so the traction at no opening isn't quite zero. The guest was given no moment of its own in its relaxations. In the guest's relaxations, the host's own atoms were given moments only on a face whose clean form has some. Proposed forms in which a layer peels off, or a whole dense plane of a clean face slides onto other sites, were left out, since in a metastable crystal they begin another phase. The slab's middle, with 6 of its atoms, was held as in the crystal. The rest was relaxed on 36 k-points, and the energy is on 100 k-points, with Methfessel–Paxton smearing of 0.16 eV and, where its faces differ, a dipole correction. A relaxation had that only if the slab has a gap and its two vacuum levels differ by over 1 eV. The closed cell has the same points in the plane, and its cut was opened by lengthening its third vector, with fewer points along that as it opens, which can move the curve's tail by up to 3% of the work. All values are from plane waves to 600 eV and the PAW datasets Ru_sv_GW and Al. Stresses were corrected for the basis's Pulay stress. Moments, parallel on each face, were tried on any d elements among the atoms that lose bonds. A magnetic state is given if it's over 4 meV lower, so where moments are just setting in, a traction can be too high by a few per cent of the peak. PBEsol, RPBE and r²SCAN+rVV10 repeated the key energies, and the traction at r²SCAN's peak, as single points on its structures, strained to their own lattices, but for r²SCAN+rVV10, which is on r²SCAN's. The other functionals had the starting moments of r²SCAN's magnetic states, and tried no others. Bader's charges are from critic2. Neighbours are listed out to 3.22 Å, or to 1.22 times the nearest one's distance if that is more, and gaps are those on the k-mesh. There is no spin–orbit coupling, zero-point motion or temperature.", "known_errors": "On the cases calculated so far, the main method missed its check against published measurements, most of them taken from abstracts or at second hand: against solutes' measured enthalpies of segregation to elements' surfaces, the sign was right in 63 of 69. The size was off by 85% (0.33 eV) at the median of 30, and typically 1.7 times the measured one, and the order was right in 87% of the pairs whose measurements differ by over 30%. In a few tests, a finer k-mesh, a thicker slab or single points in a second code, our DFT code, moved a guest's change in the relaxed work by about 0.01 eV, or under 1% of its cell's work. A harder search of 9 random cases moved none by over 0.01 eV. Those forms are included, but a face, or a guest on a site, may have a lower one too. The changes in the rigid work and the traction depend far more on the guest's form, and on how it lies to the cut: with N in AlN, two equally low forms give the first as 0.0 and −1.0 eV. ", "change_in_the_relaxed_work_eV_per_guest": {"r2SCAN": -1.05, "PBEsol": -1.13, "RPBE": -0.94, "r2SCAN+rVV10": -1.15}, "agreement_on_that_change": "The methods agree on the sign. They span 0.21 eV, or 20% of their mean size.", "change_in_the_relaxed_work_percent": {"r2SCAN": -15.5, "PBEsol": -15.8, "RPBE": -15.9, "r2SCAN+rVV10": -14.8}, "change_in_the_rigid_work_eV_per_guest": {"r2SCAN": -1.11, "PBEsol": -1.17, "RPBE": -0.99, "r2SCAN+rVV10": -1.21}, "change_in_the_peak_traction_percent": {"r2SCAN": -10.4, "PBEsol": -11.7, "RPBE": -11.3, "r2SCAN+rVV10": -10.7}, "agreement_on_the_traction's_change": "The methods agree on the sign. They span 1.3 percentage points, or 12% of their mean size.", "relaxed_work_of_separation_J_per_m2": {"with_guests": {"r2SCAN": 4.85, "PBEsol": 5.15, "RPBE": 4.09, "r2SCAN+rVV10": 5.56}, "clean": {"r2SCAN": 5.73, "PBEsol": 6.12, "RPBE": 4.86, "r2SCAN+rVV10": 6.53}}, "peak_traction_GPa": {"with_guests": {"r2SCAN": 35.5, "PBEsol": 37.2, "RPBE": 31.0, "r2SCAN+rVV10": 37.5}, "clean": {"r2SCAN": 39.6, "PBEsol": 42.1, "RPBE": 34.9, "r2SCAN+rVV10": 42.0}}, "cut": {"bonds_broken_in_the_cell": "9 Ru–Ru of 2.64 Å", "outermost_atoms": "3 Ru on both faces", "gap_between_its_atomic_planes_ang": 2.13}, "perfect_crystal_r2SCAN": {"space_group": "P6_3/mmc (194)", "conventional_cell_to_which_the_indices_refer": {"a_ang": 2.704, "c_ang": 4.26, "gamma": 120.0}, "atoms": [{"element": "Ru", "neighbours_ang": "6 Ru at 2.641, 6 Ru at 2.704", "bader_charge_e": 0.0}]}, "guest_in_the_crystal_r2SCAN": {"distance_from_the_cut's_middle_ang": 1.09, "neighbours_ang": "6 Ru at 2.676, 6 Ru at 2.704", "bader_charge_e": 1.97, "expansion_along_the_normal_ang": 0.06, "starts_on_the_coarser_mesh": [{"start": "one of the search's", "ended": "as the one given"}], "structure": {"cell_ang": [[4.056, -2.342, 0.0], [4.056, 2.342, 0.0], [0.0, 0.0, 17.098]], "atoms_ang": ["Ru -1.352 -0.782 1.104", "Ru -1.352 0.781 3.190", "Ru -1.352 -0.780 5.340", "Ru -1.352 0.781 7.480", "Ru -1.352 -0.780 9.621", "Ru -1.352 0.781 11.771", "Ru -1.352 -0.782 13.857", "Ru 1.351 -0.780 1.104", "Ru 1.352 0.781 3.230", "Ru 1.353 -0.781 5.340", "Ru 1.352 0.781 7.480", "Ru 1.353 -0.781 9.621", "Ru 1.352 0.781 11.731", "Ru 1.351 -0.780 13.857", "Ru 1.352 0.781 16.030", "Ru 4.057 -0.780 1.104", "Ru 4.056 0.781 3.230", "Ru 4.056 -0.781 5.340", "Ru 4.056 0.781 7.480", "Ru 4.056 -0.781 9.621", "Ru 4.056 0.781 11.731", "Ru 4.057 -0.780 13.857", "Ru 4.056 0.781 16.030", "Al -1.352 0.781 16.030"]}}, "guest_on_a_face_r2SCAN": {"face": "upper", "height_over_the_host's_outermost_atom_ang": 0.16, "neighbours_ang": "6 Ru at 2.709, 3 Ru at 2.748", "bader_charge_e": 1.46, "work_function_eV": {"upper_face": 4.86, "lower_face": 4.99}, "starts_on_the_coarser_mesh": [{"start": "one of the search's", "ended": "as the one given"}], "structure": {"cell_ang": [[4.056, -2.342, 0.0], [4.056, 2.342, 0.0], [0.0, 0.0, 27.4]], "atoms_ang": ["Ru -1.351 -0.782 6.311", "Ru -1.351 0.781 8.361", "Ru -1.351 -0.785 10.494", "Ru -1.351 0.781 12.641", "Ru -1.351 -0.781 14.771", "Ru -1.351 0.781 16.932", "Ru -1.351 -0.778 19.011", "Ru 1.352 -0.780 6.311", "Ru 1.353 0.781 8.357", "Ru 1.349 -0.779 10.494", "Ru 1.353 0.781 12.641", "Ru 1.353 -0.781 14.771", "Ru 1.353 0.781 16.885", "Ru 1.355 -0.782 19.011", "Ru 1.353 0.781 21.111", "Ru 4.058 -0.780 6.311", "Ru 4.057 0.781 8.357", "Ru 4.061 -0.779 10.494", "Ru 4.057 0.781 12.641", "Ru 4.057 -0.781 14.771", "Ru 4.057 0.781 16.885", "Ru 4.055 -0.782 19.011", "Ru 4.057 0.781 21.111", "Al -1.351 0.781 21.274"]}}, "clean_slab_r2SCAN": {"work_function_eV": 5.0, "largest_move_from_the_crystal's_sites_ang": 0.06}, "rigid_opening_with_guests_r2SCAN": {"columns": ["opening_ang", "energy_J_per_m2", "traction_GPa"], "rows": ["0 | 0.0 | 0.3", "0.25 | 0.429 | 29.1", "0.45 | 1.087 | 35.3", "0.5 | 1.263 | 35.5", "0.65 | 1.787 | 34.2", "0.9 | 2.578 | 28.8", "1.4 | 3.701 | 17.0", "2.2 | 4.552 | 6.16", "apart | 4.98 | –"]}, "rigid_opening_clean_r2SCAN": {"columns": ["opening_ang", "energy_J_per_m2", "traction_GPa"], "rows": ["0 | 0.0 | 0.13", "0.25 | 0.515 | 33.9", "0.45 | 1.261 | 39.5", "0.5 | 1.456 | 39.6", "0.65 | 2.04 | 38.7", "0.9 | 2.95 | 34.0", "1.4 | 4.333 | 21.6", "2.2 | 5.42 | 7.56", "apart | 5.915 | –"]}, "run_times": ["r²SCAN relaxation of the crystal, in VASP (2 atoms): 491 s on 16 vCPUs (AMD EPYC).", "a search of cuts and their faces on the learned potential PET-MAD (8 atoms): 147 s on 16 vCPUs (AMD EPYC).", "r²SCAN relaxation of a slab, in VASP (8 atoms): 353 s on 16 vCPUs (AMD EPYC).", "r²SCAN trial of moments, in VASP (8 atoms): 485 s on 16 vCPUs (AMD EPYC).", "r²SCAN relaxation of a slab, from a shake, in VASP (8 atoms): 817 s on 16 vCPUs (AMD EPYC).", "a search of faces in a wider cell on the learned potential PET-MAD (24 atoms): 118 s on 16 vCPUs (AMD EPYC).", "r²SCAN relaxation of a slab, in VASP, 2 runs (24 atoms): 468 to 591 s each on 32 vCPUs (AMD EPYC, Intel Xeon).", "r²SCAN trial of moments, in VASP (24 atoms): 980 s on 32 vCPUs (AMD EPYC).", "r²SCAN relaxation of a slab, from a shake, in VASP (24 atoms): 3,585 s on 32 vCPUs (AMD EPYC).", "a search of a guest's sites on the learned potential PET-MAD (24 atoms): 94 s on 16 vCPUs (AMD EPYC).", "r²SCAN single point of the closed cell, in VASP, 3 runs (24 atoms): 161 to 568 s each on 32 vCPUs (AMD EPYC, Intel Xeon).", "r²SCAN single point of a slab, in VASP, 4 runs (24 atoms): 442 to 2,137 s each on 32 vCPUs (AMD EPYC, Intel Xeon).", "r²SCAN single point of a partly opened cut, in VASP, 14 runs (24 atoms): 341 to 881 s each on 32 vCPUs (AMD EPYC, Intel Xeon).", "PBEsol relaxation of the crystal, in VASP (2 atoms): 73 s on 16 vCPUs (AMD EPYC).", "PBEsol single point of the closed cell, in VASP, 2 runs (24 atoms): 272 to 312 s each on 32 vCPUs (AMD EPYC, Intel Xeon).", "PBEsol single point of a slab, in VASP, 4 runs (24 atoms): 199 to 454 s each on 32 vCPUs (AMD EPYC, Intel Xeon).", "PBEsol single point of a partly opened cut, in VASP, 2 runs (24 atoms): 355 to 396 s each on 32 vCPUs (AMD EPYC).", "RPBE relaxation of the crystal, in VASP (2 atoms): 80 s on 16 vCPUs (AMD EPYC).", "RPBE single point of the closed cell, in VASP, 2 runs (24 atoms): 305 to 382 s each on 32 vCPUs (AMD EPYC, Intel Xeon).", "RPBE single point of a slab, in VASP, 4 runs (24 atoms): 282 to 441 s each on 32 vCPUs (AMD EPYC, Intel Xeon).", "RPBE single point of a partly opened cut, in VASP, 2 runs (24 atoms): 377 to 523 s each on 32 vCPUs (AMD EPYC).", "r²SCAN+rVV10 single point of the closed cell, in VASP, 2 runs (24 atoms): 388 to 456 s each on 32 vCPUs (AMD EPYC).", "r²SCAN+rVV10 single point of a slab, in VASP, 4 runs (24 atoms): 426 to 725 s each on 32 vCPUs (AMD EPYC, Intel Xeon).", "r²SCAN+rVV10 single point of a partly opened cut, in VASP, 2 runs (24 atoms): 532 to 587 s each on 32 vCPUs (AMD EPYC, Intel Xeon).", "r²SCAN relaxation of the crystal with its guest, in VASP (24 atoms): 1,829 s on 32 vCPUs (AMD EPYC)."]}